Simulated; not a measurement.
{"material": "Fd-3m C(111) on R-3m Sb₂Te₃(0001)", "family": "junctions of semiconductors and insulators", "design": {"substrate": "Sb2Te3", "film": "C", "fit": 1}, "method": "One abrupt interface between two stoichiometric slabs in vacuum, at 0 K, with the film strained to the substrate. Indices are on the axes of each space group's standard setting. Each crystal was relaxed beforehand in r²SCAN+rVV10 in VASP. The learned potential PET-MAD ranked its faces and endings, and with D3 chose the arrangement, and but for magnetic metals and some other magnets set the film's thinning and inner displacements and each slab's far face, which DFT holds as they are. r²SCAN+rVV10 in our DFT code (PAW, 480 eV, dipole correction) relaxed up to 6 Å on each side of the interface, and the same atoms of each slab alone, for up to three pairs of endings. The values are those of the pair with the highest work of separation less the cost of its two cuts, which is the potential's less what the bare slabs gain in DFT. A bare slab of diamond, Si, Ge or SiC is then run again, as a single point, from parallel spins on its atoms that lack a fourth neighbour. If that lowers it by over 0.02 J/m², the joined cell is run from the same start. A cell that spin lowers by over 0.005 J/m², and leaves with a force of over 0.3 eV/Å, is relaxed again with it, and each cell's lowest state counts. That is done for the first pair of endings, and for any other that trails it by less than the first's bare slabs gain plus 0.15 J/m², and their ranking then counts each joined cell's gain too. Band edges are those of the unstrained bulk crystals in HSE06, plus any spin–orbit shift, lined up by the atoms' potentials in each slab's middle, and followed to the interface along any field there. The spin–orbit shifts of Sb₂Te₃ are HSE06's own, on that build. They're how far the whole zone's edges move, against the mean potential, when the coupling is turned on.", "check_against_measurements": {"summary": "The valence offsets were compared with published measurements on 103 pairs, whatever face was measured, and the conduction offsets on 40, many of them derived from measured gaps. They were 0.91 and 0.93 eV off (root mean square). Half of the valence offsets were within 0.38 eV, but 19 missed by over 1 eV, and the worst by 3.9 eV. Sorted afterwards, those with a face that is said to be made neutral by a partly filled plane, or with a warning of a field, did no better than predicting no change, and those with a gap of over 6 eV were about 1.2 eV off. The work and the dipole are unchecked. About a fifth of the library was added after this comparison: most of its magnets, ordered alloys and semimetals, every crystal of over 24 atoms, and those with Pr, Nd or a noble gas.", "properties": {"valence offset": {"bar": "missed, with a mean error in a change of 0.92 eV, against a bar of 0.35 and 1.76 for predicting no change", "least_change_taken_as_resolved": "0.95 eV"}, "conduction offset": {"bar": "missed, with a mean error in a change of 0.70 eV, against a bar of 0.35 and 1.42 for predicting no change", "least_change_taken_as_resolved": "0.95 eV"}}}, "known_limit": "Our DFT code often warns that a k-mesh, which is shifted off Γ, lacks the crystal's symmetry. For 107 bulk crystals with that warning, the HSE06 gaps were within 0.1 eV of VASP's. Its effect on the slabs is untested.", "warnings": ["Nothing tests how far the two crystals would react in time, or whether this interface could be grown. Other faces, endings or oxygen contents can give very different values."], "caution": "Some of these results are doubtful; see the notes after them.", "substrate": {"formula": "Sb2Te3", "space_group": "R-3m", "lattice_lengths_A": [4.282, 4.282, 31.137], "face": "(0001)", "cells_in_the_ending": 1, "outer_planes_before_relaxing": "Te, Sb at 1.7 Å", "on_the_relaxed_bare_face": "each element's outermost atom lies at a depth of 0.0 Å for Te and 1.7 Å for Sb", "hse06_gap_eV": null, "r2scan_rvv10_gap_without_spin_orbit_coupling_eV": 0.32, "spin_orbit_coupling_included": true, "bare_ionisation_energy_eV": null, "bare_electron_affinity_eV": null}, "film": {"formula": "C", "space_group": "Fd-3m", "lattice_lengths_A": [3.559, 3.559, 3.559], "face": "(111)", "cells_in_the_ending": 1, "outer_planes_before_relaxing": "C, C at 0.5 Å, C at 2.1 Å, C at 2.6 Å", "note": "The lattice lengths are the unstrained crystal's, and the bare levels the strained film's.", "hse06_gap_eV": 5.3, "r2scan_rvv10_gap_without_spin_orbit_coupling_eV": 4.34, "spin_orbit_coupling_included": false, "bare_ionisation_energy_eV": 6.21, "bare_electron_affinity_eV": 0.9}, "fit": "3 cells of C(111) on 1 of Sb₂Te₃(0001), with [11-2] along [1-210], in 15.9 Å² and 60 atoms; the film is strained by −1.8% and −1.8% in the plane and +0.3% along its normal", "values": {"valence_offset_eV": null, "conduction_offset_eV": null, "work_of_separation_J_per_m2": null, "shortest_distance_across_A": null, "interface_dipole_eV": null, "alignment": null}, "standard_errors": {}, "definitions": {"valence_offset_eV": "The film's valence edge less the substrate's.", "conduction_offset_eV": "The film's conduction edge less the substrate's.", "work_of_separation_J_per_m2": "The energy to part the interface into two relaxed slabs, with the film still strained.", "shortest_distance_across_A": "The shortest distance between an atom of the substrate and one of the film.", "interface_dipole_eV": "How far joining raises the film's levels against the substrate's, from where a common vacuum level puts them."}, "search": ["Sb₂Te₃ ends, before relaxing and in one cell of its face, in Te, Sb at 1.7 Å", "C ends, before relaxing and in one cell of its face, in C, C at 0.5 Å, C at 2.1 Å, C at 2.6 Å", "the far face of C, away from the interface, is capped with hydrogen, which the count of atoms includes"], "other_endings": [], "bonding": null, "structure": {"cell_A": [[4.282, 0.0, 0.0], [-2.141, 3.708, 0.0], [0.0, 0.0, 57.6]], "symbols": "Te Sb Te Sb Te Te Sb Te Sb Te Te Sb Te Sb Te C C C C C C C C C C C C C C H C C C C C C C C C C C C C C H C C C C C C C C C C C C C C H", "substrate_atoms": 15, "positions_from_the_learned_potential_A": [[0.0, 0.0, 6.68], [2.15, 1.24, 8.37], [0.0, 2.47, 10.34], [2.14, 3.71, 12.31], [2.14, 1.24, 14.01], [0.0, 2.47, 17.04], [0.0, 0.0, 18.74], [2.14, 1.24, 20.72], [-0.0, 2.47, 22.69], [2.14, 3.71, 24.39], [2.14, 1.24, 27.42], [0.0, 2.47, 29.12], [-2.14, 3.71, 31.07], [2.11, 1.24, 33.05], [-0.03, 2.47, 35.01], [4.23, 0.0, 49.82], [2.81, 2.47, 49.33], [2.81, 2.47, 47.79], [1.38, 0.0, 47.27], [1.38, 0.0, 45.74], [4.23, 0.0, 45.22], [4.23, 0.0, 43.68], [2.81, 2.47, 43.16], [2.81, 2.47, 41.62], [1.38, 0.0, 41.1], [1.38, 0.01, 39.55], [4.23, 0.0, 39.04], [4.23, 0.0, 37.38], [2.85, 2.48, 37.01], [4.24, 0.0, 50.92], [2.09, 1.24, 49.82], [2.81, 0.0, 49.33], [2.81, 0.0, 47.79], [3.52, 1.24, 47.27], [3.52, 1.24, 45.74], [2.09, 1.24, 45.22], [2.09, 1.24, 43.68], [2.81, 0.0, 43.16], [2.81, 0.0, 41.62], [3.52, 1.24, 41.1], [3.52, 1.23, 39.55], [2.09, 1.24, 39.04], [2.09, 1.24, 37.37], [0.65, 3.67, 37.01], [2.09, 1.24, 50.92], [-0.05, 2.47, 49.82], [0.67, 1.24, 49.33], [0.67, 1.24, 47.79], [1.38, 2.47, 47.27], [1.38, 2.47, 45.74], [-0.05, 2.47, 45.22], [-0.05, 2.47, 43.68], [0.67, 1.24, 43.16], [0.67, 1.24, 41.62], [1.38, 2.47, 41.1], [1.38, 2.47, 39.55], [-0.05, 2.47, 39.08], [-0.05, 2.47, 37.57], [0.64, 1.27, 37.01], [-0.05, 2.47, 50.92]], "relaxed_positions_A": [[0.0, 0.0, 6.68], [2.15, 1.24, 8.37], [0.0, 2.47, 10.34], [2.14, 3.71, 12.31], [2.14, 1.24, 14.01], [0.0, 2.47, 17.04], [0.0, 0.0, 18.74], [2.14, 1.24, 20.72], [0.0, 2.47, 22.69], [2.14, 3.71, 24.39], [2.14, 1.24, 27.42], [0.0, 2.47, 29.12], [-2.15, 3.71, 31.11], [2.04, 1.28, 33.1], [-0.1, 2.52, 34.89], [4.21, 0.02, 49.75], [2.78, 2.5, 49.26], [2.78, 2.5, 47.72], [1.35, 0.02, 47.2], [1.35, 0.02, 45.66], [4.21, 0.02, 45.15], [4.21, 0.02, 43.6], [2.78, 2.5, 43.09], [2.78, 2.5, 41.54], [1.35, 0.02, 41.03], [1.35, 0.03, 39.48], [4.21, 0.03, 38.96], [4.21, 0.03, 37.33], [2.82, 2.5, 36.94], [4.21, 0.02, 50.85], [2.07, 1.26, 49.75], [2.78, 0.02, 49.26], [2.78, 0.02, 47.72], [3.49, 1.26, 47.2], [3.49, 1.26, 45.66], [2.07, 1.26, 45.15], [2.07, 1.26, 43.6], [2.78, 0.02, 43.09], [2.78, 0.02, 41.54], [3.49, 1.26, 41.03], [3.49, 1.26, 39.48], [2.07, 1.26, 38.96], [2.07, 1.26, 37.31], [0.62, 3.7, 36.94], [2.07, 1.26, 50.85], [-0.07, 2.5, 49.75], [0.64, 1.26, 49.26], [0.64, 1.26, 47.72], [1.35, 2.5, 47.2], [1.35, 2.5, 45.66], [-0.08, 2.5, 45.15], [-0.07, 2.5, 43.6], [0.64, 1.26, 43.09], [0.64, 1.26, 41.54], [1.35, 2.5, 41.03], [1.36, 2.5, 39.48], [-0.07, 2.5, 39.0], [-0.08, 2.5, 37.47], [0.62, 1.29, 36.94], [-0.07, 2.5, 50.85]], "largest_force_eV_per_A": 0.125}, "spins_of_the_dangling_bonds": ["from a start with parallel spins, and in our DFT code's spheres, the 3 atoms with dangling bonds on C's joining face keep 0.09 to 0.20 µB, of both signs, when it's bare, and 0.00 to 0.07 µB in the joined cell", "spin on the dangling bonds of its joining face lowers C's bare slab by 0.40 J/m², once it's relaxed again", "starting the dangling bonds with spin lowers the joined cell by 0.04 J/m²"], "notes_on_the_results": {"warnings": ["Over the whole zone, and with spin–orbit coupling, HSE06 leaves Sb₂Te₃ next to no gap, so it has no band edges to line up.", "Alone, the slab of C has states deep in its gap, as a face that isn't fully reconstructed does. Its bare levels, the dipole and the work may therefore be far from a real surface's, and so may the line-up where the crystals hardly bond.", "The joined cell has next to no gap in r²SCAN, so the offsets depend on how the states there are filled.", "The dangling bonds' spins were started only in the collinear ways that the method names, on structures that were found without them. r²SCAN often favours magnetism too much, and the real face may have none."], "why_null": "Values of work_of_separation_J_per_m2, hse06_gap_eV, bare_ionisation_energy_eV, bare_electron_affinity_eV, valence_offset_eV, conduction_offset_eV, alignment, interface_dipole_eV, shortest_distance_across_A and bonding that aren't known to be sound are left out."}, "run_times": ["structure search with the learned potential PET-MAD and D3 (60 atoms): 196 s on 16 vCPUs (AMD EPYC).", "r²SCAN+rVV10 potentials and edges of a bulk crystal in our DFT code, 2 runs (2 to 5 atoms): 5 to 7 s each on 16 vCPUs (AMD EPYC).", "HSE06 band edges of a bulk crystal in our DFT code, 2 runs (2 to 5 atoms): 4 to 10 s each on 16 vCPUs (AMD EPYC).", "r²SCAN+rVV10 relaxation of a slab in our DFT code, 3 runs (15 to 60 atoms): 14 to 189 s each on 16 vCPUs (AMD EPYC).", "r²SCAN+rVV10 single point of a slab in our DFT code, 3 runs (15 to 60 atoms): 10 to 36 s each on 16 vCPUs (AMD EPYC).", "r²SCAN+rVV10 single point of a slab, from further starts of its spins, in our DFT code, 3 runs (45 to 60 atoms): 40 to 322 s each on 16 vCPUs (Intel Xeon).", "r²SCAN+rVV10 relaxation of a slab, from further starts of its spins, in our DFT code (45 atoms): 101 s on 16 vCPUs (Intel Xeon).", "HSE06 band edges of Sb₂Te₃, at listed points and over the zone, in our DFT code (5 atoms): 10 s on 16 vCPUs (AMD EPYC).", "HSE06 band edges of Sb₂Te₃ over the zone, without and with spin–orbit coupling, each started from r²SCAN, in our DFT code (5 atoms): 398 s on 16 vCPUs (Intel Xeon).", "HSE06 band edges of C, at listed points and over the zone, in our DFT code (2 atoms): 6 s on 16 vCPUs (AMD EPYC)."]}